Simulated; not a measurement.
{"material": "P-3m1 La₂O₂S(0001) on Fm-3m PbTe(111)", "family": "junctions of semiconductors and insulators", "design": {"substrate": "PbTe", "film": "La2O2S", "fit": 1}, "method": "One abrupt interface between two stoichiometric slabs in vacuum, at 0 K, with the film strained to the substrate. Indices are on the axes of each space group's standard setting. Each crystal was relaxed beforehand in r²SCAN+rVV10 in VASP. The learned potential PET-MAD ranked its faces and endings, and with D3 chose the arrangement, and but for magnetic metals and some other magnets set the film's thinning and inner displacements and each slab's far face, which DFT holds as they are. r²SCAN+rVV10 in our DFT code (PAW, 480 eV, dipole correction) relaxed up to 6 Å on each side of the interface, and the same atoms of each slab alone, for up to three pairs of endings. The values are those of the pair with the highest work of separation less the cost of its two cuts, which is the potential's less what the bare slabs gain in DFT. Band edges are those of the unstrained bulk crystals in HSE06, plus any spin–orbit shift, lined up by the atoms' potentials in each slab's middle, and followed to the interface along any field there. The spin–orbit shifts of PbTe are HSE06's own, on that build. They're how far the whole zone's edges move, against the mean potential, when the coupling is turned on. The spin–orbit shifts of La₂O₂S are from r²SCAN in VASP.", "check_against_measurements": {"summary": "The valence offsets were compared with published measurements on 103 pairs, whatever face was measured, and the conduction offsets on 40, many of them derived from measured gaps. They were 0.91 and 0.93 eV off (root mean square). Half of the valence offsets were within 0.38 eV, but 19 missed by over 1 eV, and the worst by 3.9 eV. Sorted afterwards, those with a face that is said to be made neutral by a partly filled plane, or with a warning of a field, did no better than predicting no change, and those with a gap of over 6 eV were about 1.2 eV off. The work and the dipole are unchecked. About a fifth of the library was added after this comparison: most of its magnets, ordered alloys and semimetals, every crystal of over 24 atoms, and those with Pr, Nd or a noble gas.", "properties": {"valence offset": {"bar": "missed, with a mean error in a change of 0.92 eV, against a bar of 0.35 and 1.76 for predicting no change", "least_change_taken_as_resolved": "0.95 eV"}, "conduction offset": {"bar": "missed, with a mean error in a change of 0.70 eV, against a bar of 0.35 and 1.42 for predicting no change", "least_change_taken_as_resolved": "0.95 eV"}}}, "known_limit": "Our DFT code often warns that a k-mesh, which is shifted off Γ, lacks the crystal's symmetry. For 107 bulk crystals with that warning, the HSE06 gaps were within 0.1 eV of VASP's. Its effect on the slabs is untested.", "warnings": ["Nothing tests how far the two crystals would react in time, or whether this interface could be grown. Other faces, endings or oxygen contents can give very different values."], "caution": "Some of these results are doubtful; see the notes after them.", "substrate": {"formula": "PbTe", "space_group": "Fm-3m", "lattice_lengths_A": [6.508, 6.508, 6.508], "face": "(111)", "cells_in_the_ending": 2, "outer_planes_before_relaxing": "Pb, Te₂ at 1.9 Å", "on_the_relaxed_bare_face": "each element's outermost atom lies at a depth of 0.0 Å for Pb and 1.4 Å for Te", "hse06_gap_eV": 0.2, "r2scan_rvv10_gap_without_spin_orbit_coupling_eV": 1.03, "spin_orbit_coupling_included": true, "bare_ionisation_energy_eV": 4.28, "bare_electron_affinity_eV": 4.08}, "film": {"formula": "La2O2S", "space_group": "P-3m1", "lattice_lengths_A": [4.042, 4.042, 6.931], "face": "(0001)", "cells_in_the_ending": 1, "outer_planes_before_relaxing": "O, La at 0.6 Å, S at 2.6 Å", "on_the_relaxed_bare_face": "each element's outermost atom lies at a depth of 0.0 Å for O, 0.6 Å for La and 2.6 Å for S", "note": "The lattice lengths are the unstrained crystal's, and the bare levels the strained film's.", "hse06_gap_eV": 4.08, "r2scan_rvv10_gap_without_spin_orbit_coupling_eV": 3.34, "spin_orbit_coupling_included": true, "bare_ionisation_energy_eV": 5.65, "bare_electron_affinity_eV": 1.57}, "fit": "8 cells of La₂O₂S(0001) on 6 of PbTe(111), with [11-20] along [1-21], in 110.0 Å² and 192 atoms; the film is strained by −1.4% and −1.4% in the plane and +1.4% along its normal", "values": {"valence_offset_eV": -1.82, "conduction_offset_eV": 2.06, "work_of_separation_J_per_m2": 0.31, "shortest_distance_across_A": 2.62, "interface_dipole_eV": -0.45, "alignment": "straddling (type I), with the lower conduction edge in PbTe and the higher valence edge in PbTe"}, "standard_errors": {}, "definitions": {"valence_offset_eV": "The film's valence edge less the substrate's.", "conduction_offset_eV": "The film's conduction edge less the substrate's.", "work_of_separation_J_per_m2": "The energy to part the interface into two relaxed slabs, with the film still strained.", "shortest_distance_across_A": "The shortest distance between an atom of the substrate and one of the film.", "interface_dipole_eV": "How far joining raises the film's levels against the substrate's, from where a common vacuum level puts them."}, "search": ["the learned potential PET-MAD, with D3's dispersion, relaxed 32 placings, and has a work of separation of 0.34 J/m² for this one", "PbTe(111) is made neutral by a partly filled outer plane, and ends, before relaxing and in 2 cells of its face, in Pb, Te₂ at 1.9 Å", "La₂O₂S ends, before relaxing and in one cell of its face, in O, La at 0.6 Å, S at 2.6 Å"], "other_endings": [], "bonding": "shortest distance across 2.62 Å (O–Pb, the film's atom first); contacts within 1.17 times their covalent radii and 0.7 Å of both atoms' shortest: La–Pb 1.8 per nm² at 3.40–3.45 Å", "structure": {"cell_A": [[0.0, 7.97, 0.0], [-13.805, 0.0, 0.0], [0.0, 0.0, 57.6]], "symbols": "Pb Te Te Pb Pb Te Te Pb Pb Te Te Pb Pb Te Te Pb Pb Te Te Pb Pb Te Te Pb Pb Te Te Pb Pb Te Te Pb Pb Te Te Pb Pb Te Te Pb Pb Te Te Pb Pb Te Te Pb Pb Te Te Pb Pb Te Te Pb Pb Te Te Pb Pb Te Te Pb Pb Te Te Pb Pb Te Te Pb O La S La O O La S La O O La S La O O La S La O O La S La O O La S La O O La S La O O La S La O O La S La O O La S La O O La S La O O La S La O O La S La O O La S La O O La S La O O La S La O O La S La O O La S La O O La S La O O La S La O O La S La O O La S La O O La S La O O La S La O", "substrate_atoms": 72, "positions_from_the_learned_potential_A": [[-9.19, 0.08, 7.15], [-6.9, 6.65, 8.62], [-9.21, 2.64, 8.64], [-6.9, 1.4, 10.39], [-4.59, 5.35, 10.72], [-9.2, 0.0, 12.45], [-6.9, 3.99, 12.45], [-9.2, 2.66, 14.33], [-6.9, 6.64, 14.33], [-6.9, 1.33, 16.21], [-4.6, 5.31, 16.21], [-6.9, 3.99, 18.09], [-9.2, 7.97, 18.09], [-9.2, 2.66, 19.97], [-6.9, 6.64, 19.97], [-9.2, 5.31, 21.84], [-6.9, 1.33, 21.84], [-6.91, 4.01, 23.75], [-9.22, 0.02, 23.72], [-6.85, 6.56, 25.48], [-9.23, 2.59, 25.81], [-9.34, 5.39, 27.5], [-6.94, 1.43, 27.79], [-6.97, 4.13, 28.89], [-4.59, 0.08, 7.15], [-2.29, 6.65, 8.62], [-4.61, 2.64, 8.64], [-2.3, 1.4, 10.39], [-13.8, 5.35, 10.72], [-4.6, 0.0, 12.45], [-2.3, 3.99, 12.45], [-4.6, 2.66, 14.33], [-2.3, 6.64, 14.33], [-2.3, 1.33, 16.21], [-0.0, 5.31, 16.21], [-2.3, 3.99, 18.09], [-4.6, 7.97, 18.09], [-4.6, 2.66, 19.97], [-2.3, 6.64, 19.97], [-4.6, 5.31, 21.84], [-2.3, 1.33, 21.84], [-2.31, 4.0, 23.72], [-4.6, 7.96, 23.74], [-2.34, 6.61, 25.46], [-4.57, 2.62, 25.92], [-4.54, 5.47, 27.34], [-2.24, 1.26, 27.64], [-2.23, 3.95, 28.88], [-13.79, 0.08, 7.15], [-11.5, 6.65, 8.62], [-0.01, 2.64, 8.64], [-11.5, 1.4, 10.39], [-9.2, 5.35, 10.72], [0.0, 0.0, 12.45], [-11.5, 3.99, 12.45], [0.0, 2.66, 14.33], [-11.5, 6.64, 14.33], [-11.5, 1.33, 16.21], [-9.2, 5.31, 16.21], [-11.5, 3.99, 18.09], [0.0, 0.0, 18.09], [0.0, 2.66, 19.97], [-11.5, 6.64, 19.97], [0.0, 5.31, 21.84], [-11.5, 1.33, 21.84], [-11.5, 3.96, 23.71], [-13.79, 0.05, 23.7], [-11.49, 6.64, 25.38], [-0.01, 2.53, 25.77], [-13.74, 5.4, 27.65], [-11.54, 1.18, 27.43], [-11.53, 3.78, 28.86], [-13.69, 1.57, 50.45], [-1.03, 3.57, 49.85], [-2.18, 1.58, 47.87], [-13.69, 1.58, 45.89], [-1.03, 3.57, 45.25], [-13.68, 1.58, 43.45], [-1.03, 3.57, 42.8], [-2.18, 1.58, 40.84], [-13.68, 1.58, 38.87], [-1.03, 3.57, 38.22], [-13.68, 1.58, 36.43], [-1.03, 3.57, 35.78], [-2.17, 1.56, 33.8], [-13.68, 1.56, 31.8], [-1.02, 3.56, 31.17], [-10.23, 7.55, 50.45], [-11.39, 1.57, 49.85], [-12.54, 7.56, 47.87], [-10.24, 7.56, 45.89], [-11.38, 1.58, 45.25], [-10.23, 7.56, 43.45], [-11.38, 1.58, 42.8], [-12.53, 7.56, 40.84], [-10.23, 7.56, 38.87], [-11.38, 1.58, 38.22], [-10.23, 7.56, 36.43], [-11.38, 1.58, 35.78], [-12.52, 7.56, 33.79], [-10.23, 7.56, 31.75], [-11.37, 1.61, 31.26], [-13.69, 5.56, 50.45], [-1.03, 7.55, 49.85], [-2.18, 5.56, 47.87], [-13.69, 5.56, 45.89], [-1.03, 7.56, 45.25], [-13.68, 5.56, 43.45], [-1.03, 7.56, 42.8], [-2.18, 5.56, 40.84], [-13.68, 5.57, 38.87], [-1.03, 7.56, 38.22], [-13.68, 5.56, 36.43], [-1.03, 7.56, 35.78], [-2.17, 5.58, 33.81], [-13.68, 5.59, 31.8], [-1.02, 7.54, 31.24], [-10.23, 3.57, 50.45], [-11.39, 5.56, 49.85], [-12.54, 3.57, 47.87], [-10.24, 3.57, 45.89], [-11.38, 5.57, 45.25], [-10.23, 3.57, 43.45], [-11.38, 5.56, 42.8], [-12.53, 3.57, 40.84], [-10.23, 3.57, 38.87], [-11.38, 5.57, 38.22], [-10.23, 3.57, 36.43], [-11.39, 5.57, 35.78], [-12.56, 3.57, 33.81], [-10.23, 3.57, 31.96], [-11.38, 5.57, 31.25], [-6.78, 1.57, 50.45], [-7.94, 3.57, 49.85], [-9.08, 1.58, 47.87], [-6.79, 1.58, 45.89], [-7.93, 3.57, 45.25], [-6.78, 1.58, 43.45], [-7.93, 3.57, 42.8], [-9.08, 1.58, 40.84], [-6.78, 1.58, 38.87], [-7.93, 3.57, 38.22], [-6.78, 1.58, 36.43], [-7.94, 3.57, 35.79], [-9.06, 1.56, 33.8], [-6.78, 1.53, 31.74], [-7.96, 3.56, 31.2], [-3.33, 7.55, 50.45], [-4.48, 1.57, 49.85], [-5.63, 7.56, 47.87], [-3.34, 7.56, 45.89], [-4.48, 1.58, 45.25], [-3.33, 7.56, 43.45], [-4.48, 1.58, 42.8], [-5.63, 7.56, 40.84], [-3.33, 7.56, 38.87], [-4.48, 1.58, 38.22], [-3.33, 7.56, 36.43], [-4.48, 1.58, 35.79], [-5.61, 7.58, 33.81], [-3.32, 7.57, 31.73], [-4.49, 1.61, 31.26], [-6.78, 5.56, 50.45], [-7.94, 7.55, 49.85], [-9.08, 5.56, 47.87], [-6.79, 5.56, 45.89], [-7.93, 7.56, 45.25], [-6.78, 5.56, 43.45], [-7.93, 7.56, 42.8], [-9.08, 5.56, 40.84], [-6.78, 5.57, 38.87], [-7.93, 7.56, 38.22], [-6.78, 5.56, 36.43], [-7.93, 7.56, 35.79], [-9.09, 5.58, 33.83], [-6.76, 5.61, 31.94], [-7.92, 7.52, 31.26], [-3.33, 3.57, 50.45], [-4.48, 5.56, 49.85], [-5.63, 3.57, 47.87], [-3.34, 3.57, 45.89], [-4.48, 5.57, 45.25], [-3.33, 3.57, 43.45], [-4.48, 5.56, 42.8], [-5.63, 3.57, 40.84], [-3.33, 3.57, 38.87], [-4.48, 5.57, 38.22], [-3.33, 3.57, 36.43], [-4.48, 5.57, 35.79], [-5.67, 3.55, 33.84], [-3.39, 3.57, 31.98], [-4.49, 5.55, 31.31]], "relaxed_positions_A": [[-9.19, 0.08, 7.15], [-6.9, 6.65, 8.62], [-9.21, 2.64, 8.64], [-6.9, 1.4, 10.39], [-4.59, 5.35, 10.72], [-9.2, 0.0, 12.45], [-6.9, 3.99, 12.45], [-9.2, 2.66, 14.33], [-6.9, 6.64, 14.33], [-6.9, 1.33, 16.21], [-4.6, 5.31, 16.21], [-6.9, 3.99, 18.09], [-9.2, 7.97, 18.09], [-9.2, 2.66, 19.97], [-6.9, 6.64, 19.97], [-9.2, 5.31, 21.84], [-6.9, 1.33, 21.84], [-6.9, 4.0, 23.73], [-9.2, 0.03, 23.7], [-6.86, 6.6, 25.44], [-9.22, 2.57, 25.75], [-9.31, 5.41, 27.5], [-6.93, 1.34, 27.68], [-6.96, 4.03, 28.82], [-4.59, 0.08, 7.15], [-2.29, 6.65, 8.62], [-4.61, 2.64, 8.64], [-2.3, 1.4, 10.39], [-13.8, 5.35, 10.72], [-4.6, 0.0, 12.45], [-2.3, 3.99, 12.45], [-4.6, 2.66, 14.33], [-2.3, 6.64, 14.33], [-2.3, 1.33, 16.21], [0.0, 5.31, 16.21], [-2.3, 3.99, 18.09], [-4.6, 7.97, 18.09], [-4.6, 2.66, 19.97], [-2.3, 6.64, 19.97], [-4.6, 5.31, 21.84], [-2.3, 1.33, 21.84], [-2.31, 3.99, 23.7], [-4.61, 8.0, 23.72], [-2.35, 6.63, 25.42], [-4.6, 2.61, 25.82], [-4.56, 5.48, 27.32], [-2.24, 1.28, 27.54], [-2.23, 3.96, 28.79], [-13.79, 0.08, 7.15], [-11.5, 6.65, 8.62], [-0.01, 2.64, 8.64], [-11.5, 1.4, 10.39], [-9.2, 5.35, 10.72], [0.0, 0.0, 12.45], [-11.5, 3.99, 12.45], [0.0, 2.66, 14.33], [-11.5, 6.64, 14.33], [-11.5, 1.33, 16.21], [-9.2, 5.31, 16.21], [-11.5, 3.99, 18.09], [0.0, 0.0, 18.09], [0.0, 2.66, 19.97], [-11.5, 6.64, 19.97], [0.0, 5.31, 21.84], [-11.5, 1.33, 21.84], [-11.49, 3.98, 23.7], [-13.8, 0.04, 23.69], [-11.49, 6.65, 25.36], [0.0, 2.55, 25.69], [-13.77, 5.45, 27.56], [-11.53, 1.2, 27.41], [-11.56, 3.84, 28.78], [-13.69, 1.56, 50.45], [-1.03, 3.56, 49.85], [-2.18, 1.57, 47.87], [-13.69, 1.57, 45.89], [-1.03, 3.56, 45.25], [-13.68, 1.57, 43.45], [-1.03, 3.56, 42.8], [-2.18, 1.57, 40.84], [-13.68, 1.57, 38.87], [-1.03, 3.56, 38.22], [-13.68, 1.57, 36.43], [-1.03, 3.56, 35.78], [-2.16, 1.56, 33.81], [-13.68, 1.55, 31.79], [-1.03, 3.55, 31.18], [-10.23, 7.54, 50.45], [-11.39, 1.57, 49.85], [-12.54, 7.55, 47.87], [-10.24, 7.55, 45.89], [-11.38, 1.57, 45.25], [-10.23, 7.55, 43.45], [-11.38, 1.57, 42.8], [-12.53, 7.55, 40.84], [-10.23, 7.55, 38.87], [-11.38, 1.57, 38.22], [-10.23, 7.55, 36.43], [-11.38, 1.57, 35.77], [-12.52, 7.55, 33.79], [-10.23, 7.55, 31.77], [-11.37, 1.6, 31.3], [-13.69, 5.55, 50.45], [-1.03, 7.54, 49.85], [-2.18, 5.56, 47.87], [-13.69, 5.55, 45.89], [-1.03, 7.55, 45.25], [-13.68, 5.56, 43.45], [-1.03, 7.55, 42.8], [-2.18, 5.56, 40.84], [-13.68, 5.56, 38.87], [-1.03, 7.55, 38.22], [-13.68, 5.56, 36.43], [-1.02, 7.55, 35.77], [-2.17, 5.56, 33.81], [-13.68, 5.57, 31.8], [-1.02, 7.54, 31.28], [-10.23, 3.56, 50.45], [-11.39, 5.55, 49.85], [-12.54, 3.56, 47.87], [-10.24, 3.56, 45.89], [-11.38, 5.56, 45.25], [-10.23, 3.56, 43.45], [-11.38, 5.56, 42.8], [-12.53, 3.56, 40.84], [-10.23, 3.56, 38.87], [-11.38, 5.56, 38.22], [-10.23, 3.56, 36.43], [-11.39, 5.56, 35.77], [-12.56, 3.56, 33.81], [-10.22, 3.55, 31.95], [-11.38, 5.55, 31.27], [-6.78, 1.56, 50.45], [-7.93, 3.56, 49.85], [-9.08, 1.57, 47.87], [-6.79, 1.57, 45.89], [-7.93, 3.56, 45.25], [-6.78, 1.57, 43.45], [-7.93, 3.56, 42.8], [-9.08, 1.57, 40.84], [-6.78, 1.57, 38.87], [-7.93, 3.56, 38.22], [-6.78, 1.57, 36.43], [-7.93, 3.56, 35.78], [-9.06, 1.56, 33.81], [-6.77, 1.52, 31.78], [-7.94, 3.55, 31.21], [-3.33, 7.54, 50.45], [-4.48, 1.57, 49.85], [-5.63, 7.55, 47.87], [-3.33, 7.55, 45.89], [-4.48, 1.57, 45.25], [-3.33, 7.55, 43.45], [-4.48, 1.57, 42.8], [-5.63, 7.55, 40.84], [-3.33, 7.55, 38.87], [-4.48, 1.57, 38.22], [-3.33, 7.55, 36.43], [-4.48, 1.57, 35.78], [-5.61, 7.56, 33.81], [-3.32, 7.55, 31.77], [-4.48, 1.59, 31.3], [-6.78, 5.55, 50.45], [-7.93, 7.54, 49.85], [-9.08, 5.56, 47.87], [-6.79, 5.55, 45.89], [-7.93, 7.55, 45.25], [-6.78, 5.56, 43.45], [-7.93, 7.55, 42.8], [-9.08, 5.56, 40.84], [-6.78, 5.56, 38.87], [-7.93, 7.55, 38.22], [-6.78, 5.56, 36.43], [-7.93, 7.55, 35.78], [-9.08, 5.57, 33.83], [-6.76, 5.59, 31.93], [-7.92, 7.51, 31.3], [-3.33, 3.56, 50.45], [-4.48, 5.55, 49.85], [-5.63, 3.56, 47.87], [-3.33, 3.56, 45.89], [-4.48, 5.56, 45.25], [-3.33, 3.56, 43.45], [-4.48, 5.56, 42.8], [-5.63, 3.56, 40.84], [-3.33, 3.56, 38.87], [-4.48, 5.56, 38.22], [-3.33, 3.56, 36.43], [-4.48, 5.56, 35.78], [-5.66, 3.55, 33.83], [-3.38, 3.55, 31.97], [-4.49, 5.54, 31.33]], "largest_force_eV_per_A": 0.028}, "notes_on_the_results": {"warnings": ["PbTe's bare levels, and so the dipole, are those of its partly filled plane, and may be far from a real surface's. So may the line-up, where the crystals hardly bond.", "Spin–orbit coupling may close or invert PbTe's gap, so its edges may be out by a few tenths of an eV.", "The comparison with measurements had no search of the whole zone, and took every spin–orbit shift from r²SCAN, so it doesn't test how the edges of PbTe are found here."]}, "run_times": ["structure search with the learned potential PET-MAD and D3 (192 atoms): 216 s on 16 vCPUs (AMD EPYC).", "r²SCAN+rVV10 potentials and edges of a bulk crystal in our DFT code, 2 runs (2 to 5 atoms): 5 to 8 s each on 16 vCPUs (AMD EPYC, Intel Xeon).", "HSE06 band edges of a bulk crystal in our DFT code, 2 runs (2 to 5 atoms): 7 to 8 s each on 16 vCPUs (AMD EPYC).", "r²SCAN+rVV10 relaxation of a slab in our DFT code, 3 runs (72 to 192 atoms): 68 to 1,350 s each on 16 vCPUs (AMD EPYC, Intel Xeon).", "r²SCAN+rVV10 single point of a slab in our DFT code, 3 runs (72 to 192 atoms): 69 to 609 s each on 16 vCPUs (AMD EPYC, Intel Xeon).", "HSE06 band edges of PbTe, at listed points and over the zone, in our DFT code (2 atoms): 8 s on 16 vCPUs (AMD EPYC).", "HSE06 band edges of PbTe over the zone, without and with spin–orbit coupling, each started from r²SCAN, in our DFT code (2 atoms): 23 s on 16 vCPUs (Intel Xeon).", "HSE06 band edges of La₂O₂S, at listed points and over the zone, in our DFT code (5 atoms): 16 s on 16 vCPUs (AMD EPYC)."]}